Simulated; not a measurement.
{"property": "how strain changes a point defect's energies", "host": "α-quartz", "formula": "SiO2", "defect": "Ga on a site of Si paired with an interstitial K", "symbol": "Ga_Si–K_i", "method": "Plane-wave PAW DFT, in a supercell of 144 sites with one k-point away from Γ, Gaussian smearing of 0.01 eV and no symmetry, at 0 K and without vibrations, dispersion or spin–orbit coupling. Each charge starts from its own lowest site, structure and spin, which a search of many sites, rebonded shapes and random moves had found in r²SCAN and HSE06, without strain and with an older build. HSE06 relaxed the atoms to 0.005 eV/Å without strain, and to 0.01 at each strain of the series. DD-r²SCAN and r²SCAN each moved the atoms again, without strain. Each method has its own lattice and elastic constants, and its cutoff's middle is 510 eV in HSE06, 570 eV in DD-r²SCAN and 570 eV in r²SCAN. DD-r²SCAN is a dielectric-dependent global hybrid on r²SCAN, whose 41.7% of exact exchange is the inverse of r²SCAN's optical permittivity. G₀W₀ gives only the slope of the host's gap, on r²SCAN's orbitals and lattice and among 4×4×2 k-points, and warned that its gap or screening isn't converged. Each relaxed cell was searched for lower electronic states, with an open shell's net spin held. A strained one starts from the unstrained structure and magnetic order, so another form may come lower under strain. Dipoles come from the stress less the perfect supercell's, averaged over the defect's own symmetry. Charged formation energies have Kumagai and Oba's correction, with r²SCAN's static permittivity and its slope in the strain. Their dipoles take the band edge's own slope, in place of the program's estimated offset.", "known_error": "Against measurements, and as a share of their mean size, HSE06 missed the volumes of 12 dopants in Si, Ge, GaAs and diamond by 20% on average, the pressure shifts of 16 levels in Si, Ge, GaAs and InP by 19%, and the traceless dipoles of 6 defects in Si and diamond by 26%, with every clear sign right. Most of those levels' shifts are largely the band's own. No other host was checked, and so no oxide or nitride.", "definitions": "Strain and stress are positive in tension. The conventional cell's a lies along x and its b in the plane of x and y, and tensors are listed as xx, yy, zz, yz, xz and xy. The elastic dipole is minus the formation energy's slope in the strain, with the atoms' chemical potentials fixed. The relaxation volume is that energy's slope in the pressure, where 1 Å³ is 6.24 meV/GPa. It's the crystal's change of volume at a fixed number of sites. An atom's listed neighbours are only its nearest, and may leave out bonds that are over about a tenth longer. A charged defect's values depend on where its electrons go, and have the Fermi level tied to the valence band's top unless they name the conduction band. Where a strain splits either edge, dipoles and slopes take its mean, while the series takes the highest valence state and the lowest conduction one. Under biaxial strain the crystal is a film on the named plane with a free face, and under uniaxial stress a bar along the named direction with free sides, both by linear elasticity. Slopes are for the printed orientation under each equivalent plane or direction. The series takes at each sign the one that lowers the energy most, as if the defect could turn. Each charge is oriented and turned by itself, so the difference of two charges' printed slopes needn't be a level's. The values hold only for the printed form and its copies under the host's symmetry. Any form on an unlike site or along an unlike bond wasn't strained, though it can lie close in energy and have slopes of the other sign.", "notes": ["In this host relaxation volumes, and the slopes that follow from them, can depend on the supercell's size. In r²SCAN a larger supercell changed 5 of 14 tested states' relaxation volumes in this host by 12 to 26%.", "A charged state's volume from the pressure series' energies is rough in this host. A level that involves a strongly relaxed state can depend on the cell. ", "By the search it can also take the charge -2, at which it wasn't strained.", "All the methods share a supercell and k-point that needn't have the host's symmetry. Where an unpaired electron has nearly equal orbitals to choose from, that can pick one or turn the dipole.", "In HSE06 even the far atoms around the charge +1 moved by a mean 0.14 Å, so its dipole probably depends on the supercell.", "In HSE06 even the far atoms around the charge 0 moved by a mean 0.11 Å, so its dipole probably depends on the supercell."], "host_crystal": {"space_group": "P3_221", "a_b_c_Å": {"HSE06": [4.982, 4.982, 5.467], "DD-r²SCAN": [4.904, 4.904, 5.392], "r²SCAN": [4.919, 4.919, 5.416]}, "volume_per_atom_Å3": {"HSE06": 13.06, "DD-r²SCAN": 12.48, "r²SCAN": 12.61}, "bulk_modulus_GPa": {"HSE06": 32, "DD-r²SCAN": 36, "r²SCAN": 38}, "elastic_constants_in_HSE06_GPa": {"C11": 87, "C12": -3, "C13": 7, "C14": 20, "C24": -20, "C33": 94, "C44": 55, "C56": 20, "C66": 45}, "band_gap_eV": {"HSE06": 7.7, "DD-r²SCAN": 10.63, "r²SCAN": 6.61}, "gap_under_pressure_meV_per_GPa": {"HSE06": 105.0, "DD-r²SCAN": 129.0, "r²SCAN": 93.1, "G₀W₀": 77.2}, "dipole_to_add_per_unit_charge_for_the_conduction_band_in_HSE06_eV": [3.5, 3.5, 3.0, 0.0, 0.0, 0.0]}, "states": [{"charge": 1, "net_spin_μB": 1, "structure_in_HSE06": {"point_group_within_0.04_Å": "1", "in_words": "One Ga has 4 O at 1.75 to 1.94 Å, and lies 0.32 Å from a site of Si, which in the perfect crystal has 4 neighbours at a mean 1.61 Å. One K lies between the sites, with 7 O at 2.45 to 2.84 Å, 4 Si at 2.99 to 3.17 Å, 1 Ga at 3.21 Å and 1 Si at 3.38 Å. One O has 2 Si at 1.63 to 1.64 Å, and lies 0.64 Å from a site of O, which in the perfect crystal has 2 neighbours at a mean 1.61 Å. The host's other largest moves are O by 0.61 Å, Si by 0.53 Å, O by 0.52 Å and O by 0.49 Å. The largest moments, in μB, are 0.68 on O and 0.19 on O.", "nearest_atoms_Å": ["Ga -1.55 0.67 -1.70", "O 1.98 0.01 0.99", "K -0.30 -0.87 0.83", "Si 1.57 1.21 2.03", "Si 2.73 -1.20 0.19", "O -2.37 1.42 -3.05", "O -0.71 1.65 -0.42", "O -2.15 -0.81 -0.89", "O 0.28 0.28 -2.22", "O -2.22 -2.36 1.21", "O 0.29 0.67 2.90", "O 1.60 -2.20 -0.43", "O -0.04 -3.06 2.51", "Si -3.14 -1.51 0.16", "Si -1.48 -3.59 1.95", "Si -1.16 0.81 3.63", "O -4.09 -2.54 -0.60"]}, "Bader_charges_and_volumes_in_HSE06": "Ga +2.06 e and 9.0 Å³; K +0.85 e and 16.4 Å³; O -1.68 e and 16.2 Å³; the perfect host's O -1.68 e and 18.2 Å³; the perfect host's Si +3.35 e and 2.7 Å³", "elastic_dipole_eV": {"HSE06": [11.3, 7.3, 5.1, -3.0, 3.9, 5.5], "DD-r²SCAN": [12.5, 8.6, 7.6, -2.3, 3.5, 5.6], "r²SCAN": [13.6, 8.7, 6.5, -2.9, 3.6, 5.6]}, "relaxation_volume_Å3": {"HSE06": 40.7, "DD-r²SCAN": 43.3, "r²SCAN": 41.5}, "relaxation_volume_with_the_Fermi_level_at_the_conduction_band_Å3": {"HSE06": 57.5, "DD-r²SCAN": 64.0, "r²SCAN": 56.5}, "slopes_of_the_formation_energy": {"meV_per_%_of_biaxial_strain": {"(0 0 1)": {"HSE06": -179, "DD-r²SCAN": -199, "r²SCAN": -208}}, "meV_per_%_of_strain_under_uniaxial_stress": {"[1 0 0]": {"HSE06": -118, "DD-r²SCAN": -117, "r²SCAN": -125}, "[1 1 0]": {"HSE06": -107, "DD-r²SCAN": -112, "r²SCAN": -113}, "[0 1 0]": {"HSE06": -32, "DD-r²SCAN": -26, "r²SCAN": -22}}}}, {"charge": 0, "net_spin_μB": 0, "structure_in_HSE06": {"point_group_within_0.1_Å": "1", "in_words": "One K lies between the sites, with 6 O at 2.39 to 2.80 Å, 1 Ga at 3.00 Å, 4 Si at 3.01 to 3.19 Å and 1 Si at 3.38 Å. One Ga has 4 O at 1.77 to 1.85 Å, and lies 0.56 Å from a site of Si, which in the perfect crystal has 4 neighbours at a mean 1.61 Å. One O has 1 Si at 1.58 Å and 1 Ga at 1.85 Å, and lies 0.62 Å from a site of O, which in the perfect crystal has 2 neighbours at a mean 1.61 Å. The host's other largest moves are O by 0.70 Å, O by 0.58 Å, O by 0.53 Å and O by 0.46 Å.", "nearest_atoms_Å": ["O 0.83 -0.16 -0.54", "K -1.37 -1.02 -0.17", "Ga 0.47 1.20 0.65", "Si 1.55 -1.39 -1.23", "O 1.97 1.53 1.53", "O -0.25 2.57 -0.24", "O -0.86 0.54 1.75", "O -3.28 -2.56 -0.28", "O -3.04 -0.77 -2.22", "O 0.42 -2.46 -1.78", "O -1.19 -3.35 1.15", "Si -4.11 -1.58 -1.29", "Si -2.62 -3.81 0.52", "Si -2.31 0.67 2.37", "Si -2.47 0.58 -2.95", "O 3.09 1.51 3.86"]}, "Bader_charges_and_volumes_in_HSE06": "K +0.85 e and 16.8 Å³; Ga +2.08 e and 8.2 Å³; O -1.57 e and 16.8 Å³", "elastic_dipole_eV": {"HSE06": [13.9, 6.8, 6.6, 0.4, 0.1, -1.5], "DD-r²SCAN": [15.8, 7.9, 7.8, 0.8, 0.4, -1.1], "r²SCAN": [15.7, 8.1, 8.0, 0.9, 0.3, -0.4]}, "relaxation_volume_Å3": {"HSE06": 46.6, "DD-r²SCAN": 47.6, "r²SCAN": 45.6}, "slopes_of_the_formation_energy": {"meV_per_%_of_biaxial_strain": {"(0 0 1)": {"HSE06": -198, "DD-r²SCAN": -224, "r²SCAN": -220}}, "meV_per_%_of_strain_under_uniaxial_stress": {"[1 0 0]": {"HSE06": -130, "DD-r²SCAN": -138, "r²SCAN": -133}, "[1 1 0]": {"HSE06": -63, "DD-r²SCAN": -63, "r²SCAN": -66}, "[0 1 0]": {"HSE06": -91, "DD-r²SCAN": -87, "r²SCAN": -76}}}}], "levels": [{"transition": "(+1/0)", "above_the_valence_band_eV": {"HSE06": 0.61, "DD-r²SCAN": 2.33, "r²SCAN": 0.03}, "growth_of_its_distance_from_the_valence_band_meV_per_GPa": {"HSE06": 37, "DD-r²SCAN": 27, "r²SCAN": 25}, "growth_of_its_distance_from_the_conduction_band_meV_per_GPa": {"HSE06": 68, "DD-r²SCAN": 102, "r²SCAN": 68}}], "agreement_of_the_methods": "Each of the defect's volumes and slopes has 3 methods. Of the 13 that aren't close to zero, they agree on every sign, and their range is a median 12% of the largest size. They agree on the order of the charges' volumes.", "series_in_HSE06": {"hydrostatic_pressure": {"volume_change_%": [-1.5, 0.0, 1.5], "pressure_GPa": [0.52, 0.0, -0.45], "band_gap_eV": [7.754, 7.702, 7.649], "charge_+1": {"change_in_formation_energy_meV": [127, 0, -110], "the_same_at_the_conduction_band_meV": [179, 0, -163], "mean_distance_from_Ga_to_its_4_nearest_O_Å": [1.822, 1.823, 1.824], "mean_distance_from_K_to_its_5_nearest_O_Å": [2.538, 2.544, 2.549]}, "charge_0": {"change_in_formation_energy_meV": [143, 0, -131], "mean_distance_from_K_to_its_4_nearest_O_Å": [2.498, 2.506, 2.512], "mean_distance_from_Ga_to_its_4_nearest_O_Å": [1.81, 1.811, 1.812]}, "(+1/0)_above_the_valence_band_eV": [0.627, 0.611, 0.589]}, "biaxial_strain_on_(0 0 1)": {"strain_%": [-2.0, -1.0, 0.0, 1.0, 2.0], "stress_GPa": [-1.82, -0.88, 0.0, 0.78, 1.53], "volume_change_per_unit_strain": 1.85, "band_gap_eV": [7.834, 7.768, 7.702, 7.633, 7.55], "rise_of_the_valence_top_beyond_its_mean_slope_meV": [-1, -1, 0, 4, 21], "charge_+1": {"change_in_formation_energy_meV": [386, 185, 0, -163, -287], "the_same_at_the_conduction_band_meV": [518, 251, 0, -232, -439], "mean_distance_from_Ga_to_its_4_nearest_O_Å": [1.824, 1.823, 1.823, 1.824, 1.824], "mean_distance_from_K_to_its_5_nearest_O_Å": [2.529, 2.537, 2.544, 2.549, 2.552]}, "charge_0": {"change_in_formation_energy_meV": [420, 203, 0, -186, -348], "mean_distance_from_K_to_its_4_nearest_O_Å": [2.488, 2.497, 2.506, 2.513, 2.519], "mean_distance_from_Ga_to_its_4_nearest_O_Å": [1.808, 1.809, 1.811, 1.813, 1.815]}, "(+1/0)_above_the_valence_band_eV": [0.646, 0.629, 0.611, 0.587, 0.55]}, "uniaxial_stress_along_[1 0 0]_unless_another_is_named": {"strain_%": [-1.0, 0.0, 1.0], "stress_GPa": [-0.8, 0.0, 0.8], "volume_change_per_unit_strain": 0.89, "band_gap_eV": [7.733, 7.702, 7.657], "rise_of_the_valence_top_beyond_its_mean_slope_meV": [0, 0, 13], "charge_+1": {"direction": ["[0 1 0]", null, "[1 0 0]"], "change_in_formation_energy_meV": [34, 0, -98], "the_same_at_the_conduction_band_meV": [64, 0, -144], "mean_distance_from_Ga_to_its_4_nearest_O_Å": [1.823, 1.823, 1.823], "mean_distance_from_K_to_its_5_nearest_O_Å": [2.538, 2.544, 2.543]}, "charge_0": {"direction": ["[1 1 0]", null, "[1 0 0]"], "change_in_formation_energy_meV": [66, 0, -126], "mean_distance_from_K_to_its_4_nearest_O_Å": [2.501, 2.506, 2.506], "mean_distance_from_Ga_to_its_4_nearest_O_Å": [1.811, 1.811, 1.813]}, "(+1/0)_above_the_valence_band_eV": [0.643, 0.611, 0.583]}}, "run_times": ["HSE06 relaxation and search for lower states of the perfect supercell, in the DFT code (144 atoms): 24 s on one H200.", "HSE06 relaxation and search for lower states, in the DFT code, 2 runs (145 atoms): 29 to 42 s each on one H100.", "HSE06 relaxations and searches for lower states under strain of the perfect supercell, in the DFT code, 2 runs (144 atoms): 36 to 37 s each on one H100.", "HSE06 relaxations and searches for lower states under strain of the perfect supercell, in the DFT code, 3 runs (144 atoms): 38 to 68 s each on one H200.", "HSE06 relaxations and searches for lower states under strain, in the DFT code, 2 runs (145 atoms): 142 to 244 s each on one H100.", "DD-r²SCAN relaxation and search for lower states of the perfect supercell, in the DFT code (144 atoms): 47 s on one H200.", "DD-r²SCAN relaxation and search for lower states, in the DFT code, 2 runs (145 atoms): 38 to 50 s each on one H100.", "r²SCAN relaxation and search for lower states of the perfect supercell, in the DFT code (144 atoms): 97 s on 8 vCPUs (AMD EPYC).", "r²SCAN relaxation and search for lower states, in the DFT code, 2 runs (145 atoms): 135 to 295 s each on 8 vCPUs (AMD EPYC 9755)."]}